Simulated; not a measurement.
{"series": "Ordered monolayers: R–SO₃H → RSO₃* + H*; bare tetragonal SrTiO₃(001), TiO₂-ended; 2.20 molecules per nm²", "what_changes": "the tail", "about": "These values are gathered from the members' own records, and the series may have further members that aren't given here. A pair of members is compared in the methods that have both. The methods disagree on it if two put it in opposite orders, each by more than any stated margin, and it's otherwise too close to tell if one is within that margin. Signs are counted likewise. A percentage is null where the mean size is within the margin. Agreement between methods doesn't show that they're right.", "quantities": [{"quantity": "the energy of the equation, per molecule, in eV", "methods_and_checks": ["Plane-wave PAW DFT in VASP 6.6.1, at 0 K with no vibrations. rev-vdW-DF2 relaxed the structures, and r²SCAN+rVV10, optB88-vdW and BEEF-vdW are single points on those. These calculations missed our marks against measured monolayers, as their changes of work function are off by 69 to 87%, mostly too negative, and their energies are unchecked. A second, harder search of 55 random layers found a packing over 0.1 eV lower for 3 of them, by up to 0.3 eV (16%). It moved their changes of work function, which depend strongly on the packing, by about 0.14 eV (12%) on average, and by up to 1.6 eV."], "members": [{"member": "R = butyl", "rev-vdW-DF2": -2.96, "r²SCAN+rVV10": -3.3, "optB88-vdW": -3.22, "BEEF-vdW": -2.57}, {"member": "R = phenyl", "rev-vdW-DF2": -2.9, "r²SCAN+rVV10": -3.28, "optB88-vdW": -3.19, "BEEF-vdW": -2.44}, {"member": "R = octyl", "rev-vdW-DF2": -3.22, "r²SCAN+rVV10": -3.55, "optB88-vdW": -3.62, "BEEF-vdW": -2.78}, {"member": "R = dodecyl", "rev-vdW-DF2": -3.48, "r²SCAN+rVV10": -3.8, "optB88-vdW": -4.0, "BEEF-vdW": -3.05}, {"member": "R = octadecyl", "rev-vdW-DF2": -3.96, "r²SCAN+rVV10": -4.26, "optB88-vdW": -4.67, "BEEF-vdW": -3.49}], "agreement": {"margin": 0.1, "all methods": {"on_each_member's_sign": {"agree": 5, "disagree": 0}, "on_each_pair's_order": {"agree": 9, "disagree": 0, "too_close_to_tell": 1}}, "r²SCAN+rVV10 against rev-vdW-DF2": {"on_each_member's_sign": {"agree": 5, "disagree": 0}, "on_each_pair's_order": {"agree": 9, "disagree": 0, "too_close_to_tell": 1}, "mean_difference": -0.334, "mean_absolute_difference_as_percent_of_the_mean_size": 10.1, "mean_absolute_difference_in_changes_between_members_as_percent_of_their_mean_size": 6.8}, "optB88-vdW against rev-vdW-DF2": {"on_each_member's_sign": {"agree": 5, "disagree": 0}, "on_each_pair's_order": {"agree": 9, "disagree": 0, "too_close_to_tell": 1}, "mean_difference": -0.436, "mean_absolute_difference_as_percent_of_the_mean_size": 13.2, "mean_absolute_difference_in_changes_between_members_as_percent_of_their_mean_size": 42.8}, "BEEF-vdW against rev-vdW-DF2": {"on_each_member's_sign": {"agree": 5, "disagree": 0}, "on_each_pair's_order": {"agree": 9, "disagree": 0, "too_close_to_tell": 1}, "mean_difference": 0.438, "mean_absolute_difference_as_percent_of_the_mean_size": 13.3, "mean_absolute_difference_in_changes_between_members_as_percent_of_their_mean_size": 7.2}}}, {"quantity": "the change of work function, in eV", "methods_and_checks": ["Plane-wave PAW DFT in VASP 6.6.1, at 0 K with no vibrations. rev-vdW-DF2 relaxed the structures, and r²SCAN+rVV10, optB88-vdW and BEEF-vdW are single points on those. These calculations missed our marks against measured monolayers, as their changes of work function are off by 69 to 87%, mostly too negative, and their energies are unchecked. A second, harder search of 55 random layers found a packing over 0.1 eV lower for 3 of them, by up to 0.3 eV (16%). It moved their changes of work function, which depend strongly on the packing, by about 0.14 eV (12%) on average, and by up to 1.6 eV."], "members": [{"member": "R = butyl", "rev-vdW-DF2": -0.1, "r²SCAN+rVV10": -0.04, "optB88-vdW": -0.1, "BEEF-vdW": -0.04}, {"member": "R = phenyl", "rev-vdW-DF2": 0.55, "r²SCAN+rVV10": 0.64, "optB88-vdW": 0.56, "BEEF-vdW": 0.61}, {"member": "R = octyl", "rev-vdW-DF2": -0.08, "r²SCAN+rVV10": -0.01, "optB88-vdW": -0.07, "BEEF-vdW": -0.01}, {"member": "R = dodecyl", "rev-vdW-DF2": 0.49, "r²SCAN+rVV10": 0.57, "optB88-vdW": 0.5, "BEEF-vdW": 0.56}, {"member": "R = octadecyl", "rev-vdW-DF2": -0.13, "r²SCAN+rVV10": -0.06, "optB88-vdW": -0.12, "BEEF-vdW": -0.06}], "agreement": {"margin": 0.3, "all methods": {"on_each_member's_sign": {"agree": 2, "disagree": 0, "too_close_to_tell": 3}, "on_each_pair's_order": {"agree": 6, "disagree": 0, "too_close_to_tell": 4}}, "r²SCAN+rVV10 against rev-vdW-DF2": {"on_each_member's_sign": {"agree": 2, "disagree": 0, "too_close_to_tell": 3}, "on_each_pair's_order": {"agree": 6, "disagree": 0, "too_close_to_tell": 4}, "mean_difference": 0.074, "mean_absolute_difference_as_percent_of_the_mean_size": null, "mean_absolute_difference_in_changes_between_members_as_percent_of_their_mean_size": 3.6}, "optB88-vdW against rev-vdW-DF2": {"on_each_member's_sign": {"agree": 2, "disagree": 0, "too_close_to_tell": 3}, "on_each_pair's_order": {"agree": 6, "disagree": 0, "too_close_to_tell": 4}, "mean_difference": 0.008, "mean_absolute_difference_as_percent_of_the_mean_size": null, "mean_absolute_difference_in_changes_between_members_as_percent_of_their_mean_size": 1.0}, "BEEF-vdW against rev-vdW-DF2": {"on_each_member's_sign": {"agree": 2, "disagree": 0, "too_close_to_tell": 3}, "on_each_pair's_order": {"agree": 6, "disagree": 0, "too_close_to_tell": 4}, "mean_difference": 0.066, "mean_absolute_difference_as_percent_of_the_mean_size": null, "mean_absolute_difference_in_changes_between_members_as_percent_of_their_mean_size": 1.5}}}]}